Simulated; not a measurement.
{"material": "F-43m InAs(110) on Pnma LaInO₃(001)", "family": "junctions of semiconductors and insulators", "design": {"substrate": "LaInO3", "film": "InAs", "fit": 1}, "method": "One abrupt interface between two stoichiometric slabs in vacuum, at 0 K, with the film strained to the substrate. Indices are on the axes of each space group's standard setting. Each crystal was relaxed beforehand in r²SCAN+rVV10 in VASP. The learned potential PET-MAD ranked its faces and endings, and with D3 chose the arrangement, and but for magnetic metals and some other magnets set the film's thinning and inner displacements and each slab's far face, which DFT holds as they are. r²SCAN+rVV10 in our DFT code (PAW, 480 eV, dipole correction) relaxed up to 6 Å on each side of the interface, and the same atoms of each slab alone, for up to three pairs of endings. The values are those of the pair with the highest work of separation less the cost of its two cuts, which is the potential's less what the bare slabs gain in DFT. Band edges are those of the unstrained bulk crystals in HSE06, plus any spin–orbit shift from r²SCAN in VASP, lined up by the atoms' potentials in each slab's middle, and followed to the interface along any field there.", "check_against_measurements": {"summary": "The valence offsets were compared with published measurements on 103 pairs, whatever face was measured, and the conduction offsets on 40, many of them derived from measured gaps. They were 0.91 and 0.93 eV off (root mean square). Half of the valence offsets were within 0.38 eV, but 19 missed by over 1 eV, and the worst by 3.9 eV. Sorted afterwards, those with a face that is said to be made neutral by a partly filled plane, or with a warning of a field, did no better than predicting no change, and those with a gap of over 6 eV were about 1.2 eV off. The work and the dipole are unchecked. About a fifth of the library was added after this comparison: most of its magnets, ordered alloys and semimetals, every crystal of over 24 atoms, and those with Pr, Nd or a noble gas.", "properties": {"valence offset": {"bar": "missed, with a mean error in a change of 0.92 eV, against a bar of 0.35 and 1.76 for predicting no change", "least_change_taken_as_resolved": "0.95 eV"}, "conduction offset": {"bar": "missed, with a mean error in a change of 0.70 eV, against a bar of 0.35 and 1.42 for predicting no change", "least_change_taken_as_resolved": "0.95 eV"}}}, "known_limit": "Our DFT code often warns that a k-mesh, which is shifted off Γ, lacks the crystal's symmetry. For 107 bulk crystals with that warning, the HSE06 gaps were within 0.1 eV of VASP's. Its effect on the slabs is untested.", "warnings": ["Nothing tests how far the two crystals would react in time, or whether this interface could be grown. Other faces, endings or oxygen contents can give very different values."], "caution": "Some of these results are doubtful; see the notes after them.", "substrate": {"formula": "LaInO3", "space_group": "Pnma", "lattice_lengths_A": [5.941, 8.227, 5.723], "face": "(001)", "cells_in_the_ending": 1, "outer_planes_before_relaxing": "O₂, O at 0.5 Å, La₂In₂ at 1.1 Å, O at 1.8 Å", "on_the_relaxed_bare_face": "each element's outermost atom lies at a depth of 0.0 Å for O, 0.8 Å for La and 0.9 Å for In", "hse06_gap_eV": 4.35, "r2scan_rvv10_gap_without_spin_orbit_coupling_eV": 3.51, "spin_orbit_coupling_included": true, "bare_ionisation_energy_eV": 6.54, "bare_electron_affinity_eV": 2.19}, "film": {"formula": "InAs", "space_group": "F-43m", "lattice_lengths_A": [6.088, 6.088, 6.088], "face": "(110)", "cells_in_the_ending": 1, "outer_planes_before_relaxing": "InAs, InAs at 2.2 Å", "on_the_relaxed_bare_face": "each element's outermost atom lies at a depth of 0.0 Å for As and 0.8 Å for In", "note": "The lattice lengths are the unstrained crystal's, and the bare levels the strained film's.", "hse06_gap_eV": 0.29, "r2scan_rvv10_gap_without_spin_orbit_coupling_eV": 0.12, "spin_orbit_coupling_included": true, "bare_ionisation_energy_eV": 5.03, "bare_electron_affinity_eV": 4.74}, "fit": "2 cells of InAs(110) on 1 of LaInO₃(001), with [001] along [100], in 48.9 Å² and 114 atoms; the film is strained by −2.4% and −4.4% in the plane and +2.6% along its normal", "values": {"valence_offset_eV": 2.26, "conduction_offset_eV": -1.79, "work_of_separation_J_per_m2": 1.25, "shortest_distance_across_A": 2.12, "interface_dipole_eV": 0.76, "alignment": "straddling (type I), with the lower conduction edge in InAs and the higher valence edge in InAs"}, "standard_errors": {}, "definitions": {"valence_offset_eV": "The film's valence edge less the substrate's.", "conduction_offset_eV": "The film's conduction edge less the substrate's.", "work_of_separation_J_per_m2": "The energy to part the interface into two relaxed slabs, with the film still strained.", "shortest_distance_across_A": "The shortest distance between an atom of the substrate and one of the film.", "interface_dipole_eV": "How far joining raises the film's levels against the substrate's, from where a common vacuum level puts them."}, "search": ["the learned potential PET-MAD, with D3's dispersion, relaxed 32 placings, and has a work of separation of 1.25 J/m² for this one", "LaInO₃ ends, before relaxing and in one cell of its face, in O₂, O at 0.5 Å, La₂In₂ at 1.1 Å, O at 1.8 Å", "InAs ends, before relaxing and in one cell of its face, in InAs, InAs at 2.2 Å"], "other_endings": [], "bonding": "shortest distance across 2.12 Å (In–O, the film's atom first); contacts within 1.17 times their covalent radii and 0.7 Å of both atoms' shortest: In–O 4.1 per nm² at 2.12–2.18 Å, As–In 4.1 per nm² at 2.84–2.99 Å, As–La 6.1 per nm² at 3.29–3.58 Å", "structure": {"cell_A": [[5.941, 0.0, 0.0], [0.0, 8.227, 0.0], [0.0, 0.0, 56.0]], "symbols": "O O O La In In La O O O O O O La In In La O O O O O O La In In La O O O O O O La In In La O O O O O O La In In La O O O O O O La In In La O O O O O O La In In La O O O In As In As In As In As In As In As In As In As In As In As In As In As In As In As In As In As In As In As In As In As In As In As", "substrate_atoms": 70, "positions_from_the_learned_potential_A": [[2.0, 3.94, 6.54], [2.0, 0.19, 6.54], [0.22, 6.17, 7.0], [3.08, 2.07, 7.32], [0.11, 8.22, 7.45], [0.11, 4.13, 7.45], [2.64, 6.18, 7.3], [5.57, 2.06, 7.72], [4.17, 4.57, 8.46], [4.18, 7.76, 8.47], [1.1, 4.47, 9.3], [1.11, 7.86, 9.3], [2.68, 2.06, 9.59], [5.61, 6.17, 10.12], [2.99, 8.22, 10.24], [2.99, 4.12, 10.24], [0.33, 2.06, 10.36], [3.25, 6.17, 10.89], [4.74, 3.59, 11.39], [4.74, 0.53, 11.39], [1.79, 3.62, 11.99], [1.79, 0.5, 11.99], [0.27, 6.17, 12.46], [3.29, 2.06, 13.02], [0.0, 0.0, 13.11], [0.0, 4.11, 13.11], [2.65, 6.17, 13.2], [5.67, 2.06, 13.76], [4.15, 4.61, 14.23], [4.15, 7.73, 14.23], [1.18, 4.61, 14.85], [1.18, 7.73, 14.85], [2.7, 2.06, 15.32], [5.62, 6.17, 15.88], [2.97, 0.0, 15.97], [2.97, 4.11, 15.97], [0.32, 2.06, 16.06], [3.24, 6.17, 16.63], [4.76, 3.62, 17.09], [4.76, 0.5, 17.09], [1.79, 3.62, 17.71], [1.79, 0.5, 17.71], [0.27, 6.17, 18.18], [3.29, 2.06, 18.74], [0.0, 0.0, 18.83], [0.0, 4.11, 18.83], [2.65, 6.17, 18.92], [5.67, 2.06, 19.49], [4.15, 4.61, 19.95], [4.15, 7.73, 19.95], [1.21, 4.61, 20.55], [1.18, 7.73, 20.58], [2.7, 2.05, 21.03], [5.62, 6.12, 21.57], [2.96, 0.0, 21.72], [2.97, 4.09, 21.7], [0.32, 2.03, 21.78], [3.26, 6.16, 22.36], [4.87, 3.71, 22.63], [4.7, 0.53, 22.86], [1.77, 3.58, 23.44], [1.78, 0.54, 23.47], [0.4, 6.17, 23.89], [3.18, 2.13, 24.68], [5.93, 8.21, 24.5], [5.87, 4.15, 24.48], [2.79, 6.11, 24.68], [5.54, 2.05, 25.15], [3.96, 4.3, 25.31], [4.4, 7.48, 25.74], [0.09, 2.35, 48.7], [1.43, 4.4, 49.46], [2.59, 4.4, 47.07], [4.16, 2.35, 46.92], [5.6, 2.35, 44.72], [1.23, 4.4, 44.79], [2.6, 4.4, 42.56], [4.17, 2.34, 42.56], [5.57, 6.46, 40.35], [1.2, 4.4, 40.35], [2.6, 4.4, 38.14], [4.17, 6.46, 38.14], [5.57, 2.34, 35.93], [1.2, 4.4, 35.93], [2.6, 4.4, 33.72], [4.17, 2.34, 33.72], [5.52, 2.39, 31.48], [1.25, 4.36, 31.47], [2.59, 4.41, 29.21], [4.15, 2.34, 29.23], [5.89, 2.26, 27.28], [1.15, 4.55, 27.01], [0.09, 6.46, 48.7], [1.43, 0.29, 49.46], [2.59, 0.29, 47.07], [4.16, 6.46, 46.92], [5.6, 6.46, 44.72], [1.23, 0.29, 44.79], [2.6, 0.29, 42.56], [4.17, 6.46, 42.56], [5.57, 2.34, 40.35], [1.2, 0.29, 40.35], [2.6, 0.29, 38.14], [4.17, 2.34, 38.14], [5.57, 6.46, 35.93], [1.2, 0.29, 35.93], [2.6, 0.29, 33.72], [4.17, 6.46, 33.72], [5.65, 6.42, 31.59], [1.15, 0.33, 31.54], [2.6, 0.27, 29.4], [4.15, 6.45, 29.47], [5.54, 6.66, 27.34], [1.55, 0.23, 27.03]], "relaxed_positions_A": [[2.0, 3.94, 6.54], [2.0, 0.19, 6.54], [0.22, 6.17, 7.0], [3.08, 2.07, 7.32], [0.11, 8.22, 7.45], [0.11, 4.13, 7.45], [2.64, 6.18, 7.3], [5.57, 2.06, 7.72], [4.17, 4.57, 8.46], [4.18, 7.76, 8.47], [1.1, 4.47, 9.3], [1.11, 7.86, 9.3], [2.68, 2.06, 9.59], [5.61, 6.17, 10.12], [2.99, 8.22, 10.24], [2.99, 4.12, 10.24], [0.33, 2.06, 10.36], [3.25, 6.17, 10.89], [4.74, 3.59, 11.39], [4.74, 0.53, 11.39], [1.79, 3.62, 11.99], [1.79, 0.5, 11.99], [0.27, 6.17, 12.46], [3.29, 2.06, 13.02], [0.0, 0.0, 13.11], [0.0, 4.11, 13.11], [2.65, 6.17, 13.2], [5.67, 2.06, 13.76], [4.15, 4.61, 14.23], [4.15, 7.73, 14.23], [1.18, 4.61, 14.85], [1.18, 7.73, 14.85], [2.7, 2.06, 15.32], [5.62, 6.17, 15.88], [2.97, 0.0, 15.97], [2.97, 4.11, 15.97], [0.32, 2.06, 16.06], [3.24, 6.17, 16.63], [4.76, 3.62, 17.09], [4.76, 0.5, 17.09], [1.79, 3.62, 17.71], [1.79, 0.5, 17.71], [0.27, 6.17, 18.18], [3.29, 2.06, 18.74], [0.0, 0.0, 18.83], [0.0, 4.11, 18.83], [2.65, 6.17, 18.92], [5.67, 2.06, 19.49], [4.15, 4.61, 19.95], [4.15, 7.73, 19.95], [1.21, 4.61, 20.55], [1.18, 7.74, 20.59], [2.7, 2.05, 21.05], [5.63, 6.13, 21.58], [2.97, -0.0, 21.72], [2.97, 4.09, 21.7], [0.31, 2.03, 21.77], [3.26, 6.16, 22.36], [4.85, 3.7, 22.66], [4.72, 0.5, 22.85], [1.76, 3.58, 23.44], [1.78, 0.52, 23.48], [0.4, 6.17, 23.91], [3.18, 2.13, 24.64], [5.93, 8.21, 24.51], [5.87, 4.15, 24.49], [2.81, 6.1, 24.67], [5.54, 2.03, 25.16], [3.96, 4.29, 25.35], [4.39, 7.49, 25.75], [0.06, 2.36, 48.73], [1.41, 4.42, 49.5], [2.57, 4.42, 47.1], [4.14, 2.37, 46.96], [5.58, 2.36, 44.76], [1.21, 4.42, 44.83], [2.58, 4.42, 42.59], [4.14, 2.36, 42.59], [5.55, 6.47, 40.38], [1.17, 4.42, 40.38], [2.58, 4.42, 38.17], [4.14, 6.47, 38.17], [5.55, 2.36, 35.97], [1.17, 4.42, 35.97], [2.58, 4.42, 33.76], [4.14, 2.36, 33.76], [5.49, 2.41, 31.51], [1.25, 4.37, 31.49], [2.59, 4.43, 29.2], [4.14, 2.35, 29.25], [5.9, 2.26, 27.29], [1.11, 4.58, 27.03], [0.06, 6.48, 48.73], [1.41, 0.31, 49.5], [2.57, 0.31, 47.1], [4.14, 6.48, 46.96], [5.58, 6.48, 44.76], [1.21, 0.31, 44.83], [2.58, 0.3, 42.59], [4.14, 6.47, 42.59], [5.55, 2.36, 40.38], [1.17, 0.3, 40.38], [2.58, 0.3, 38.17], [4.14, 2.36, 38.17], [5.55, 6.47, 35.97], [1.17, 0.3, 35.97], [2.58, 0.3, 33.76], [4.14, 6.47, 33.76], [5.64, 6.42, 31.62], [1.12, 0.35, 31.58], [2.58, 0.28, 29.43], [4.12, 6.47, 29.52], [5.5, 6.69, 27.37], [1.54, 0.22, 27.06]], "largest_force_eV_per_A": 0.047}, "notes_on_the_results": {"warnings": ["r²SCAN all but closes InAs's gap, so its edges are less sure."]}, "run_times": ["structure search with the learned potential PET-MAD and D3 (114 atoms): 268 s on 16 vCPUs (AMD EPYC).", "r²SCAN+rVV10 potentials and edges of a bulk crystal in our DFT code, 2 runs (2 to 20 atoms): 4 to 13 s each on 16 vCPUs (AMD EPYC).", "HSE06 band edges of a bulk crystal in our DFT code (20 atoms): 16 s on 60 vCPUs (AMD EPYC).", "HSE06 band edges of a bulk crystal in our DFT code (2 atoms): 6 s on 16 vCPUs (AMD EPYC).", "r²SCAN+rVV10 relaxation of a slab in our DFT code, 3 runs (44 to 114 atoms): 47 to 327 s each on 16 vCPUs (AMD EPYC).", "r²SCAN+rVV10 single point of a slab in our DFT code, 3 runs (44 to 114 atoms): 55 to 270 s each on 16 vCPUs (AMD EPYC, Intel Xeon)."]}